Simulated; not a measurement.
{"material": "P2₁2₁2₁ BaSiO₃(001) on I-42d CaGeN₂(101)", "family": "junctions of semiconductors and insulators", "design": {"substrate": "CaGeN2", "film": "BaSiO3", "fit": 1}, "method": "One abrupt interface between two stoichiometric slabs in vacuum, at 0 K, with the film strained to the substrate. Indices are on the axes of each space group's standard setting. Each crystal was relaxed beforehand in r²SCAN+rVV10 in VASP. The learned potential PET-MAD ranked its faces and endings, and with D3 chose the arrangement, and but for magnetic metals and some other magnets set the film's thinning and inner displacements and each slab's far face, which DFT holds as they are. r²SCAN+rVV10 in our DFT code (PAW, 480 eV, dipole correction) relaxed up to 6 Å on each side of the interface, and the same atoms of each slab alone, for up to three pairs of endings. The values are those of the pair with the highest work of separation less the cost of its two cuts, which is the potential's less what the bare slabs gain in DFT. Band edges are those of the unstrained bulk crystals in HSE06, plus any spin–orbit shift from r²SCAN in VASP, lined up by the atoms' potentials in each slab's middle, and followed to the interface along any field there.", "check_against_measurements": {"summary": "The valence offsets were compared with published measurements on 103 pairs, whatever face was measured, and the conduction offsets on 40, many of them derived from measured gaps. They were 0.91 and 0.93 eV off (root mean square). Half of the valence offsets were within 0.38 eV, but 19 missed by over 1 eV, and the worst by 3.9 eV. Sorted afterwards, those with a face that is said to be made neutral by a partly filled plane, or with a warning of a field, did no better than predicting no change, and those with a gap of over 6 eV were about 1.2 eV off. The work and the dipole are unchecked. About a fifth of the library was added after this comparison: most of its magnets, ordered alloys and semimetals, every crystal of over 24 atoms, and those with Pr, Nd or a noble gas.", "properties": {"valence offset": {"bar": "missed, with a mean error in a change of 0.92 eV, against a bar of 0.35 and 1.76 for predicting no change", "least_change_taken_as_resolved": "0.95 eV"}, "conduction offset": {"bar": "missed, with a mean error in a change of 0.70 eV, against a bar of 0.35 and 1.42 for predicting no change", "least_change_taken_as_resolved": "0.95 eV"}}}, "warnings": ["Nothing tests how far the two crystals would react in time, or whether this interface could be grown. Other faces, endings or oxygen contents can give very different values."], "caution": "Some of these results are doubtful; see the notes after them.", "substrate": {"formula": "CaGeN2", "space_group": "I-42d", "lattice_lengths_A": [5.435, 5.435, 7.067], "face": "(101)", "cells_in_the_ending": 2, "outer_planes_before_relaxing": "Ca, N at 0.5 Å, Ca at 1.1 Å, Ge₂N₂ at 2.1 Å", "on_the_relaxed_bare_face": "each element's outermost atom lies at a depth of 0.0 Å for Ca, 0.0 Å for N and 1.5 Å for Ge", "hse06_gap_eV": 4.01, "r2scan_rvv10_gap_without_spin_orbit_coupling_eV": 3.28, "spin_orbit_coupling_included": true, "bare_ionisation_energy_eV": 3.89, "bare_electron_affinity_eV": -0.11}, "film": {"formula": "BaSiO3", "space_group": "P2_12_12_1", "lattice_lengths_A": [4.569, 5.577, 12.419], "face": "(001)", "cells_in_the_ending": 1, "outer_planes_before_relaxing": "O, Ba at 0.3 Å, SiO at 1.0 Å, O at 1.5 Å", "on_the_relaxed_bare_face": "each element's outermost atom lies at a depth of 0.0 Å for O, 0.3 Å for Ba and 1.1 Å for Si", "note": "The lattice lengths are the unstrained crystal's, and the bare levels the strained film's.", "hse06_gap_eV": 6.46, "r2scan_rvv10_gap_without_spin_orbit_coupling_eV": 5.34, "spin_orbit_coupling_included": true, "bare_ionisation_energy_eV": 6.21, "bare_electron_affinity_eV": -0.25}, "fit": "2 cells of BaSiO₃(001) on 2 of CaGeN₂(101), with [010] along [010], in 48.5 Å² and 140 atoms; the film is strained by −2.5% and −2.5% in the plane and +2.4% along its normal", "values": {"valence_offset_eV": -2.44, "conduction_offset_eV": 0.01, "work_of_separation_J_per_m2": 1.34, "shortest_distance_across_A": 2.29, "interface_dipole_eV": -0.12, "alignment": "between types I and II, as the two conduction edges are nearly level"}, "standard_errors": {}, "definitions": {"valence_offset_eV": "The film's valence edge less the substrate's.", "conduction_offset_eV": "The film's conduction edge less the substrate's.", "work_of_separation_J_per_m2": "The energy to part the interface into two relaxed slabs, with the film still strained.", "shortest_distance_across_A": "The shortest distance between an atom of the substrate and one of the film.", "interface_dipole_eV": "How far joining raises the film's levels against the substrate's, from where a common vacuum level puts them."}, "search": ["the learned potential PET-MAD, with D3's dispersion, relaxed 64 placings of 2 pairs of endings, and has a work of separation of 1.41 J/m² for this one", "CaGeN₂(101) is made neutral by a partly filled outer plane, and ends, before relaxing and in 2 cells of its face, in Ca, N at 0.5 Å, Ca at 1.1 Å, Ge₂N₂ at 2.1 Å", "BaSiO₃ ends, before relaxing and in one cell of its face, in O, Ba at 0.3 Å, SiO at 1.0 Å, O at 1.5 Å", "BaSiO₃ is chiral, and the search may have laid it in either hand"], "other_endings": ["in the same DFT with CaGeN₂ ending in N, Ca₂ at 0.5 Å, Ge₂N₂ at 1.5 Å, N₂ at 2.2 Å, which ranks 0.11 J/m² behind: valence offset −2.42 eV, conduction offset +0.03 eV, dipole −0.35 eV and work of separation 1.12 J/m², with a bare ionisation energy of 4.14 eV for CaGeN₂ and O–Ca nearest across (its joined cell's furthest atom, of N, moved 0.67 Å; less sure, for states deep in a bare slab's gap)"], "bonding": "shortest distance across 2.29 Å (O–Ca, the film's atom first); contacts within 1.17 times their covalent radii and 0.7 Å of both atoms' shortest: O–Ca 6.2 per nm² at 2.29–2.47 Å, Ba–N 2.1 per nm² at 2.50 Å, Si–Ca 2.1 per nm² at 2.97 Å", "structure": {"cell_A": [[2.829, 4.641, 0.0], [-7.612, 4.641, 0.0], [0.0, 0.0, 53.76]], "symbols": "Ca N Ca N N Ge Ge N N Ge Ge N N Ca Ca N N Ca Ca N N Ge Ge N N Ge Ge N N Ca Ca N N Ca Ca N N Ge Ge N N Ge Ge N N Ca Ca N N Ca Ca N N Ge Ge N N Ge Ge N N Ca Ca N N Ca Ca N N Ge Ge N N Ge Ge N N Ca N Ca O Ba O Si O O Si O Ba O O Ba O Si O O Si O Ba O O Ba O Si O O Si O Ba O O Ba O Si O O Si O Ba O O Ba O Si O O Si O Ba O O Ba O Si O O Si O Ba O", "substrate_atoms": 80, "positions_from_the_learned_potential_A": [[-2.93, 5.71, 6.77], [-3.94, 7.61, 6.84], [-5.97, 6.76, 7.36], [-4.59, 4.62, 8.13], [0.73, 4.06, 8.38], [-0.99, 3.9, 8.82], [-3.47, 8.48, 8.35], [-1.95, 5.38, 8.96], [-7.1, 5.38, 9.11], [-3.76, 5.46, 9.55], [1.56, 5.36, 9.5], [-1.74, 2.52, 9.68], [-3.88, 7.28, 9.81], [-1.19, 7.05, 10.4], [1.39, 2.39, 10.61], [-4.27, 4.69, 11.15], [0.89, 4.71, 11.14], [-1.33, 3.96, 11.77], [-6.49, 4.0, 11.68], [-2.12, 6.07, 12.56], [0.27, 1.43, 12.56], [-1.52, 0.92, 12.75], [-3.91, 5.56, 12.75], [-2.34, 2.51, 13.29], [-4.73, 7.15, 13.29], [-4.13, 2.52, 13.83], [1.09, 2.52, 13.83], [0.72, 4.33, 14.03], [-4.5, 4.33, 14.03], [-1.52, 4.11, 14.91], [-6.74, 4.11, 14.91], [-1.89, 6.43, 15.45], [0.5, 1.79, 15.45], [-1.73, 1.06, 15.99], [-4.13, 5.7, 15.99], [-2.56, 3.15, 16.87], [-4.95, 7.79, 16.87], [0.88, 2.65, 17.06], [-4.35, 2.65, 17.06], [0.05, 4.24, 17.6], [-5.17, 4.24, 17.6], [-1.73, 4.24, 18.14], [-6.96, 4.24, 18.14], [0.28, 1.42, 18.34], [-2.11, 6.06, 18.34], [-1.95, 1.19, 19.22], [-4.35, 5.83, 19.22], [-2.33, 3.51, 19.76], [-4.72, 8.16, 19.76], [0.66, 2.78, 20.29], [-4.56, 2.78, 20.29], [-0.17, 4.87, 21.17], [-5.39, 4.87, 21.17], [-7.17, 4.37, 21.37], [-1.95, 4.37, 21.37], [-0.38, 1.32, 21.91], [-2.78, 5.96, 21.91], [-2.17, 1.32, 22.45], [-4.56, 5.97, 22.45], [-4.94, 7.78, 22.65], [-2.55, 3.14, 22.65], [0.46, 2.89, 23.45], [-4.79, 2.96, 23.51], [0.08, 5.2, 24.08], [-5.18, 5.24, 24.04], [-4.47, 9.09, 24.84], [-2.22, 4.58, 24.57], [-0.66, 1.93, 25.51], [-3.06, 6.76, 25.35], [-4.73, 6.04, 25.65], [0.36, 6.12, 25.7], [-5.63, 7.62, 26.19], [-3.28, 3.06, 26.08], [0.24, 3.21, 26.38], [-2.21, 7.68, 26.79], [-5.17, 4.9, 27.02], [-0.31, 4.82, 26.94], [-2.53, 4.7, 27.86], [-2.78, 6.9, 28.31], [-5.09, 6.85, 28.44], [-3.71, 6.37, 46.99], [-1.05, 6.56, 46.69], [-5.07, 4.12, 46.07], [-4.52, 5.61, 45.86], [-2.08, 4.18, 45.47], [-3.77, 5.68, 44.35], [-2.32, 4.95, 44.02], [-1.25, 6.13, 43.87], [-5.4, 3.72, 43.12], [-2.55, 3.97, 42.78], [-3.0, 7.39, 40.69], [-1.93, 4.8, 40.37], [-4.53, 4.94, 39.71], [-5.07, 3.46, 39.48], [-3.74, 2.53, 39.1], [-3.02, 7.99, 38.01], [-0.65, 6.42, 37.63], [-1.7, 5.25, 37.41], [-4.2, 5.34, 36.75], [-3.22, 2.79, 36.42], [-3.75, 6.29, 34.28], [-1.04, 6.56, 34.0], [-5.16, 4.17, 33.33], [-4.54, 5.61, 33.06], [-2.14, 4.06, 32.73], [-3.74, 5.66, 31.6], [-2.29, 4.9, 31.29], [-1.19, 6.05, 31.27], [-5.38, 3.6, 30.45], [-2.48, 3.93, 30.03], [0.09, 4.05, 46.99], [-4.86, 8.88, 46.69], [-1.26, 1.8, 46.07], [-0.71, 3.29, 45.86], [-5.88, 6.5, 45.47], [0.03, 3.36, 44.35], [1.48, 2.63, 44.02], [-5.06, 8.45, 43.87], [-1.59, 1.4, 43.12], [-6.35, 6.29, 42.78], [0.81, 5.07, 40.69], [-5.74, 7.12, 40.37], [-0.73, 2.62, 39.71], [-1.26, 1.14, 39.48], [0.06, 0.21, 39.1], [0.78, 5.67, 38.01], [-4.45, 8.74, 37.63], [-5.51, 7.57, 37.41], [-0.4, 3.02, 36.75], [-7.02, 5.11, 36.42], [-0.02, 3.85, 34.29], [-4.88, 8.85, 34.1], [-1.24, 1.67, 33.14], [-0.76, 3.19, 33.04], [-5.78, 6.64, 32.64], [0.04, 3.42, 31.6], [1.37, 2.55, 31.15], [-5.22, 8.21, 30.47], [-1.74, 1.26, 30.19], [-6.62, 6.05, 30.09]], "relaxed_positions_A": [[-2.93, 5.71, 6.77], [-3.94, 7.61, 6.84], [-5.97, 6.76, 7.36], [-4.59, 4.62, 8.13], [0.73, 4.06, 8.38], [-0.99, 3.9, 8.82], [-3.47, 8.48, 8.35], [-1.95, 5.38, 8.96], [-7.1, 5.38, 9.11], [-3.76, 5.46, 9.55], [1.56, 5.36, 9.5], [-1.74, 2.52, 9.68], [-3.88, 7.28, 9.81], [-1.19, 7.05, 10.4], [1.39, 2.39, 10.61], [-4.27, 4.69, 11.15], [0.89, 4.71, 11.14], [-1.33, 3.96, 11.77], [-6.49, 4.0, 11.68], [-2.12, 6.07, 12.56], [0.27, 1.43, 12.56], [-1.52, 0.92, 12.75], [-3.91, 5.56, 12.75], [-2.34, 2.51, 13.29], [-4.73, 7.15, 13.29], [-4.13, 2.52, 13.83], [1.09, 2.52, 13.83], [0.72, 4.33, 14.03], [-4.5, 4.33, 14.03], [-1.52, 4.11, 14.91], [-6.74, 4.11, 14.91], [-1.89, 6.43, 15.45], [0.5, 1.79, 15.45], [-1.73, 1.06, 15.99], [-4.13, 5.7, 15.99], [-2.56, 3.15, 16.87], [-4.95, 7.79, 16.87], [0.88, 2.65, 17.06], [-4.35, 2.65, 17.06], [0.05, 4.24, 17.6], [-5.17, 4.24, 17.6], [-1.73, 4.24, 18.14], [-6.96, 4.24, 18.14], [0.28, 1.42, 18.34], [-2.11, 6.06, 18.34], [-1.95, 1.19, 19.22], [-4.35, 5.83, 19.22], [-2.33, 3.51, 19.76], [-4.72, 8.16, 19.76], [0.66, 2.78, 20.29], [-4.56, 2.78, 20.29], [-0.17, 4.87, 21.17], [-5.39, 4.87, 21.17], [-7.17, 4.37, 21.37], [-1.95, 4.37, 21.37], [-0.38, 1.32, 21.91], [-2.78, 5.96, 21.91], [-2.17, 1.32, 22.45], [-4.56, 5.97, 22.45], [-4.94, 7.78, 22.65], [-2.55, 3.14, 22.65], [0.45, 2.91, 23.43], [-4.79, 2.96, 23.49], [0.07, 5.21, 24.08], [-5.17, 5.23, 24.05], [-4.48, 9.1, 24.81], [-2.23, 4.58, 24.56], [-0.66, 1.94, 25.52], [-3.05, 6.77, 25.35], [-4.74, 6.06, 25.63], [0.36, 6.13, 25.7], [-5.64, 7.65, 26.16], [-3.27, 3.07, 26.1], [0.23, 3.22, 26.37], [-2.2, 7.71, 26.78], [-5.16, 4.93, 27.03], [-0.3, 4.84, 26.95], [-2.55, 4.73, 27.82], [-2.79, 6.93, 28.3], [-5.11, 6.88, 28.4], [-3.73, 6.39, 46.9], [-1.07, 6.57, 46.6], [-5.08, 4.14, 45.98], [-4.53, 5.63, 45.77], [-2.09, 4.2, 45.38], [-3.79, 5.7, 44.26], [-2.34, 4.97, 43.93], [-1.27, 6.15, 43.78], [-5.41, 3.73, 43.03], [-2.56, 3.99, 42.69], [-3.01, 7.41, 40.6], [-1.95, 4.82, 40.28], [-4.55, 4.96, 39.62], [-5.09, 3.48, 39.39], [-3.76, 2.55, 39.01], [-3.04, 8.01, 37.92], [-0.66, 6.44, 37.54], [-1.72, 5.27, 37.32], [-4.22, 5.35, 36.65], [-3.23, 2.81, 36.33], [-3.78, 6.34, 34.22], [-1.05, 6.6, 33.9], [-5.16, 4.2, 33.28], [-4.56, 5.65, 33.0], [-2.15, 4.13, 32.68], [-3.76, 5.71, 31.54], [-2.31, 4.95, 31.23], [-1.2, 6.1, 31.2], [-5.39, 3.67, 30.38], [-2.49, 3.96, 29.98], [0.08, 4.07, 46.9], [-4.87, 8.89, 46.6], [-1.28, 1.82, 45.98], [-0.73, 3.31, 45.77], [-5.9, 6.52, 45.38], [0.02, 3.38, 44.26], [1.47, 2.65, 43.93], [-5.07, 8.47, 43.78], [-1.6, 1.41, 43.03], [-6.37, 6.31, 42.69], [0.79, 5.09, 40.6], [-5.75, 7.14, 40.28], [-0.74, 2.64, 39.62], [-1.28, 1.16, 39.39], [0.05, 0.23, 39.01], [0.77, 5.69, 37.92], [-4.47, 8.76, 37.54], [-5.53, 7.59, 37.32], [-0.41, 3.03, 36.65], [-7.04, 5.13, 36.33], [-0.03, 3.92, 34.23], [-4.9, 8.9, 33.97], [-1.27, 1.73, 33.14], [-0.78, 3.24, 33.0], [-5.83, 6.64, 32.59], [0.01, 3.46, 31.55], [1.33, 2.59, 31.1], [-5.23, 8.25, 30.46], [-1.79, 1.3, 30.01], [-6.66, 6.12, 30.02]], "largest_force_eV_per_A": 0.067}, "notes_on_the_results": {"warnings": ["Alone, the slab of CaGeN₂ has states deep in its gap, as a face that isn't fully reconstructed does. Its bare levels, the dipole and the work may therefore be far from a real surface's, and so may the line-up where the crystals hardly bond.", "In the slab of BaSiO₃, the elements' potentials have shifted from the bulk's by amounts that differ by 0.27 eV, and their mean places its edges."]}, "run_times": ["structure search with the learned potential PET-MAD and D3 (140 atoms): 263 s on 16 vCPUs (Intel Xeon).", "r²SCAN+rVV10 potentials and edges of a bulk crystal in our DFT code, 2 runs (8 to 20 atoms): 5 to 14 s each on 16 vCPUs (AMD EPYC).", "HSE06 band edges of a bulk crystal in our DFT code, 2 runs (8 to 20 atoms): 9 to 12 s each on 16 vCPUs (AMD EPYC, Intel Xeon).", "r²SCAN+rVV10 relaxation of a slab in our DFT code, 5 runs (60 to 140 atoms): 52 to 795 s each on 16 vCPUs (Intel Xeon).", "r²SCAN+rVV10 single point of a slab in our DFT code, 5 runs (60 to 140 atoms): 59 to 280 s each on 16 vCPUs (Intel Xeon)."]}